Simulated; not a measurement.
{"material": "Fd-3m LaPt₂(111) on C2/m MgV₂O₆(001)", "family": "metals on semiconductors and insulators", "design": {"substrate": "MgV2O6", "film": "LaPt2", "fit": 1}, "method": "One abrupt interface between two stoichiometric slabs in vacuum, at 0 K, with the film strained to the substrate. Indices are on the axes of each space group's standard setting. Each crystal was relaxed beforehand in r²SCAN+rVV10 in VASP. The learned potential PET-MAD ranked its faces and endings, and with D3 chose the arrangement, and but for magnetic metals and some other magnets set the film's thinning and inner displacements and each slab's far face, which DFT holds as they are. r²SCAN+rVV10 in our DFT code (PAW, 480 eV, dipole correction) relaxed up to 6 Å on each side of the interface, and the same atoms of each slab alone, for up to three pairs of endings. The values are those of the pair with the highest work of separation less the cost of its two cuts, which is the potential's less what the bare slabs gain in DFT. Band edges are those of the unstrained bulk crystals in HSE06, plus any spin–orbit shift from r²SCAN in VASP, lined up by the atoms' potentials in each slab's middle, and followed to the interface along any field there.", "check_against_measurements": {"summary": "The barriers were compared with published measurements on 249 pairs, whatever face was measured and with a pair's two barriers related by its measured gap, and were 0.45 eV off for electrons and 0.53 for holes (root mean square), with the largest misses on wide gaps. Their differences between two substrates under one metal beat predicting none, though for electrons only narrowly without the gaps of over 5 eV, but those between two metals on one substrate didn't: they were 0.44 eV off against 0.38, though 70% of those measured at 0.2 eV or more had the right sign. The works were compared with those of 62 pairs, mostly from liquid drops on ceramics or glass and then raised by 28% (the median by which the solid metals' calculated surface energies exceed their liquids' measured surface tensions), and were 0.76 J/m² too high on average, most of all on nitrides, SiC and diamond, and their differences were worse than predicting none (1.04 against 0.54 J/m²). The dipole is unchecked. Where two metals' barriers were calculated to differ by 0.65 eV or more, the measured difference was typically a third of that, so a ranking of metals is the calculation's, and may not hold in real contacts. The 25 electron barriers that were calculated at 0.6 eV or less, with 1.5 eV or more for holes, were 0.5 eV too low on average. About a fifth of the library was added after this comparison: most of its magnets, ordered alloys and semimetals, every crystal of over 24 atoms, and those with Pr, Nd or a noble gas. Eleven electron barriers with those metals, seven of them Cr's, were then 0.77 eV off, or 0.43 without Cr on BN, which was 2.2 eV too low. Three more were stopped unfinished.", "properties": {"electron barrier": {"bar": "missed, with an error in a change of substrate of 0.63 eV, against a bar of 0.40 and 1.31 for predicting no change", "least_change_taken_as_resolved": "0.65 eV"}, "hole barrier": {"bar": "missed, with an error in a change of substrate of 0.80 eV, against a bar of 0.40 and 1.71 for predicting no change", "least_change_taken_as_resolved": "0.8 eV"}}, "failed": {"a barrier's change between two metals on one substrate": "an error of 0.44 eV, against a bar of 0.40 and 0.38 for predicting no change", "work of separation": "an error in a change of 1.04 J/m², against a bar of 0.45 and 0.54 for predicting no change"}}, "known_limit": "Against measurements of liquid metals on crystals with a gap, this method's works of separation did worse than predicting no change. They are those of ideal, clean faces, and can be many times the measured ones, above all on diamond, SiC and nitrides. Our DFT code often warns that a k-mesh, which is shifted off Γ, lacks the crystal's symmetry. For 107 bulk crystals with that warning, the HSE06 gaps were within 0.1 eV of VASP's. Its effect on the slabs is untested.", "warnings": ["Nothing tests how far the two crystals would react in time, or whether this interface could be grown. Other faces, endings or oxygen contents can give very different values."], "caution": "Some of these results are doubtful; see the notes after them.", "substrate": {"formula": "MgV2O6", "space_group": "C2/m", "lattice_lengths_A": [9.242, 3.469, 6.634], "face": "(001)", "cells_in_the_ending": 1, "outer_planes_before_relaxing": "O, V at 0.5 Å, O at 0.9 Å, O at 2.0 Å", "on_the_relaxed_bare_face": "each element's outermost atom lies at a depth of 0.0 Å for O, 0.6 Å for V and 2.8 Å for Mg", "hse06_gap_eV": 3.98, "r2scan_rvv10_gap_without_spin_orbit_coupling_eV": 2.85, "spin_orbit_coupling_included": false, "bare_ionisation_energy_eV": 8.02, "bare_electron_affinity_eV": 4.04}, "film": {"formula": "LaPt2", "space_group": "Fd-3m", "lattice_lengths_A": [7.801, 7.801, 7.801], "face": "(111)", "cells_in_the_ending": 1, "outer_planes_before_relaxing": "La, Pt at 0.6 Å, La at 1.1 Å, Pt₃ at 2.8 Å", "on_the_relaxed_bare_face": "each element's outermost atom lies at a depth of 0.0 Å for La and 0.5 Å for Pt", "note": "The lattice lengths are the unstrained crystal's, and the bare levels the strained film's.", "bare_work_function_eV": 3.37}, "fit": "3 cells of LaPt₂(111) on 5 of MgV₂O₆(001), with [11-2] along [100], in 80.1 Å² and 189 atoms; the film is strained by +4.8% and −3.3% in the plane and −0.4% along its normal", "values": {"electron_barrier_eV": 0.48, "hole_barrier_eV": 3.5, "work_of_separation_J_per_m2": 3.02, "shortest_distance_across_A": 2.27, "interface_dipole_eV": -1.15}, "standard_errors": {"electron_barrier_eV": 0.2, "hole_barrier_eV": 0.2, "interface_dipole_eV": 0.2}, "definitions": {"electron_barrier_eV": "The substrate's conduction edge less the Fermi level.", "hole_barrier_eV": "The Fermi level less the substrate's valence edge.", "work_of_separation_J_per_m2": "The energy to part the interface into two relaxed slabs, with the film still strained.", "shortest_distance_across_A": "The shortest distance between an atom of the substrate and one of the film.", "interface_dipole_eV": "How far joining raises the film's levels against the substrate's, from where a common vacuum level puts them.", "standard_errors": "Rough allowances for tied endings, a field in a slab, charge in r²SCAN's bands or a semimetal's gap on the k-mesh. They aren't statistical, and leave out the method's own error."}, "search": ["the learned potential PET-MAD, with D3's dispersion, relaxed 48 placings of 3 pairs of endings, and has a work of separation of 3.23 J/m² for this one", "MgV₂O₆ ends, before relaxing and in one cell of its face, in O, V at 0.5 Å, O at 0.9 Å, O at 2.0 Å", "LaPt₂ ends, before relaxing and in one cell of its face, in La, Pt at 0.6 Å, La at 1.1 Å, Pt₃ at 2.8 Å"], "other_endings": ["in the same DFT with LaPt₂ ending in Pt, La at 0.6 Å, Pt₃ at 2.3 Å, which ranks 0.93 J/m² behind: electron barrier 0.53 eV, hole barrier 3.45 eV, dipole −0.75 eV and work of separation 2.01 J/m², with a bare work function of 3.82 eV for LaPt₂ and Pt–O nearest across (its joined cell's furthest atom, of O, moved 1.15 Å; less sure, for the start of a reaction or of mixing)"], "bonding": "shortest distance across 2.27 Å (La–O, the film's atom first); contacts within 1.17 times their covalent radii and 0.7 Å of both atoms' shortest: La–O 26.2 per nm² at 2.27–2.86 Å, Pt–O 1.2 per nm² at 2.31 Å, Pt–V 2.5 per nm² at 2.42–2.85 Å", "structure": {"cell_A": [[0.0, 9.242, 0.0], [-8.672, 4.621, 0.0], [0.0, 0.0, 44.8]], "symbols": "O V O O Mg O O V O O V O O Mg O O V O O V O O Mg O O V O O V O O Mg O O V O O V O O Mg O O V O O V O O Mg O O V O O V O O Mg O O V O O V O O Mg O O V O O V O O Mg O O V O O V O O Mg O O V O O V O O Mg O O V O O V O O Mg O O V O O V O O Mg O O V O O V O O Mg O O V O O V O O Mg O O V O Pt Pt Pt La Pt La Pt Pt Pt La Pt La Pt Pt Pt La Pt La Pt Pt Pt La Pt La Pt Pt Pt La Pt La Pt Pt Pt La Pt La Pt Pt Pt La Pt La Pt Pt Pt La Pt La Pt Pt Pt La Pt La", "substrate_atoms": 135, "positions_from_the_learned_potential_A": [[-5.2, 10.29, 6.94], [-3.47, 10.53, 7.59], [-3.46, 2.84, 8.06], [-3.47, 9.61, 8.98], [-3.47, 3.94, 9.75], [-5.2, 2.8, 10.45], [-5.2, 9.6, 11.49], [-5.2, 11.22, 11.9], [-3.47, 2.22, 12.44], [-5.2, 3.66, 13.19], [-3.47, 3.93, 13.72], [-5.2, 10.18, 14.12], [-3.47, 3.1, 15.18], [-5.2, 11.2, 15.85], [-3.47, 10.07, 16.53], [-5.2, 2.99, 17.59], [-5.2, 4.62, 17.99], [-5.2, 9.5, 18.52], [-3.47, 10.94, 19.27], [-5.18, 11.25, 19.65], [-5.16, 3.63, 20.03], [-4.99, 10.57, 21.39], [-7.64, 8.89, 22.04], [-3.71, 4.12, 23.01], [-2.32, 1.8, 24.07], [-3.6, 2.97, 24.25], [-5.32, 11.84, 24.79], [-3.47, 5.67, 6.94], [-1.73, 5.91, 7.59], [-1.73, 7.46, 8.06], [-1.73, 4.99, 8.98], [-1.74, 8.56, 9.75], [-3.47, 7.42, 10.45], [-3.47, 4.98, 11.49], [-3.47, 6.6, 11.9], [-1.73, 6.85, 12.44], [-3.47, 8.28, 13.19], [-1.73, 8.55, 13.72], [-3.47, 5.56, 14.12], [-1.73, 7.72, 15.18], [-3.47, 6.58, 15.85], [-1.73, 5.45, 16.53], [-3.47, 7.61, 17.59], [-3.47, 9.24, 17.99], [-3.47, 4.88, 18.52], [-1.73, 6.32, 19.27], [-3.45, 6.68, 19.68], [-3.49, 8.28, 20.13], [-3.51, 5.91, 21.22], [-5.08, 4.73, 21.57], [-1.73, 8.11, 22.46], [-1.84, 5.9, 24.14], [-1.41, 7.54, 24.03], [-2.39, 8.19, 25.32], [-1.73, 1.05, 6.94], [-8.67, 5.91, 7.59], [-8.67, 7.46, 8.06], [-8.67, 4.99, 8.98], [-0.0, 3.94, 9.75], [-1.73, 2.8, 10.45], [-1.73, 9.6, 11.49], [-1.73, 1.97, 11.9], [-8.67, 6.85, 12.44], [-1.73, 3.66, 13.19], [-8.67, 8.55, 13.72], [-1.73, 0.94, 14.12], [-8.67, 7.72, 15.18], [-1.73, 1.96, 15.85], [-8.67, 5.45, 16.53], [-1.73, 2.99, 17.59], [-1.73, 4.62, 17.99], [-1.73, 9.5, 18.52], [-0.0, 1.7, 19.27], [-1.76, 2.06, 19.73], [-1.79, 3.64, 20.25], [-1.75, 1.22, 21.24], [-3.32, 9.3, 21.84], [-0.67, 3.81, 23.03], [-0.06, 0.6, 23.51], [-0.43, 2.28, 23.84], [-0.29, 2.63, 25.61], [-8.67, 10.29, 6.94], [-6.93, 10.53, 7.59], [-6.93, 12.08, 8.06], [-6.93, 9.61, 8.98], [-6.94, 3.94, 9.75], [-8.67, 12.05, 10.45], [-8.67, 9.6, 11.49], [-8.67, 11.22, 11.9], [-6.94, 11.47, 12.44], [-0.0, 8.28, 13.19], [-6.94, 3.93, 13.72], [-0.0, 5.56, 14.12], [-6.94, 12.34, 15.18], [-8.67, 11.2, 15.85], [-6.94, 10.07, 16.53], [-8.67, 12.23, 17.59], [-8.67, 13.86, 17.99], [-8.67, 9.5, 18.52], [-6.94, 10.94, 19.27], [-8.66, 11.16, 19.77], [-8.64, 12.79, 20.1], [-0.11, 5.75, 21.28], [-1.98, 4.91, 22.0], [-6.34, 12.56, 22.53], [-6.91, 9.9, 23.61], [-5.65, 11.07, 23.02], [-8.46, 12.04, 24.63], [-6.94, 5.67, 6.94], [-5.2, 5.91, 7.59], [-5.2, 7.46, 8.06], [-5.2, 4.99, 8.98], [-5.21, 8.56, 9.75], [-6.94, 7.42, 10.45], [-6.94, 4.98, 11.49], [-6.94, 6.6, 11.9], [-5.2, 6.85, 12.44], [-6.94, 8.28, 13.19], [-5.2, 8.55, 13.72], [-6.94, 5.56, 14.12], [-5.2, 7.72, 15.18], [-6.94, 6.58, 15.85], [-5.2, 5.45, 16.53], [-6.94, 7.61, 17.59], [-6.94, 9.24, 17.99], [-6.94, 4.88, 18.52], [-5.2, 6.32, 19.27], [-6.94, 6.55, 19.8], [-6.96, 8.14, 20.35], [-6.92, 5.64, 21.28], [-0.18, 9.3, 21.63], [-4.52, 8.99, 23.41], [-4.93, 6.44, 24.72], [-5.61, 8.05, 24.36], [-7.16, 7.33, 23.75], [-3.8, 2.93, 37.86], [-5.3, 9.85, 37.84], [-6.8, 12.17, 37.86], [-8.19, 9.84, 36.84], [-5.3, 11.49, 35.7], [-5.3, 8.41, 35.22], [-6.75, 10.77, 33.52], [-8.19, 8.46, 33.52], [-3.85, 10.77, 33.51], [-5.3, 8.42, 31.82], [-8.27, 10.02, 31.28], [-5.28, 11.57, 30.72], [-0.92, 4.67, 28.86], [-8.15, 11.6, 29.04], [-6.71, 9.33, 29.16], [-5.46, 11.67, 27.19], [-5.56, 8.74, 26.75], [-8.52, 9.73, 25.32], [-6.69, 7.55, 37.86], [-8.19, 5.23, 37.84], [-1.02, 2.93, 37.86], [-2.41, 9.84, 36.84], [-8.19, 6.87, 35.7], [-8.19, 13.03, 35.22], [-0.97, 1.53, 33.52], [-2.41, 8.46, 33.52], [-6.74, 6.15, 33.51], [-8.19, 13.05, 31.82], [-2.46, 9.98, 31.28], [-8.23, 7.02, 30.83], [-3.83, 9.37, 28.89], [-2.32, 2.38, 29.11], [-0.83, 9.35, 29.15], [-7.68, 6.96, 27.53], [-7.89, 13.33, 26.94], [-2.0, 10.14, 26.41], [-0.91, 7.55, 37.86], [-2.41, 5.23, 37.84], [-3.91, 7.55, 37.86], [-5.3, 5.22, 36.84], [-2.41, 6.87, 35.7], [-2.41, 3.78, 35.22], [-3.86, 6.15, 33.52], [-5.3, 3.84, 33.52], [-0.96, 6.15, 33.51], [-2.41, 3.8, 31.82], [-5.25, 5.43, 31.34], [-2.35, 6.99, 30.32], [-6.65, 4.66, 29.22], [-5.17, 7.02, 29.1], [-3.82, 4.63, 29.14], [-3.51, 6.48, 26.52], [-2.89, 3.69, 26.73], [-6.66, 4.77, 24.39]], "relaxed_positions_A": [[-5.2, 10.29, 6.94], [-3.47, 10.53, 7.59], [-3.46, 2.84, 8.06], [-3.47, 9.61, 8.98], [-3.47, 3.94, 9.75], [-5.2, 2.8, 10.45], [-5.2, 9.6, 11.49], [-5.2, 11.22, 11.9], [-3.47, 2.22, 12.44], [-5.2, 3.66, 13.19], [-3.47, 3.93, 13.72], [-5.2, 10.18, 14.12], [-3.47, 3.1, 15.18], [-5.2, 11.2, 15.85], [-3.47, 10.07, 16.53], [-5.2, 2.99, 17.59], [-5.2, 4.62, 17.99], [-5.2, 9.5, 18.52], [-3.47, 10.94, 19.27], [-5.18, 11.27, 19.64], [-5.17, 3.65, 20.04], [-5.08, 10.51, 21.33], [-7.62, 9.05, 21.87], [-3.68, 4.17, 23.05], [-2.33, 1.84, 24.06], [-3.69, 2.93, 24.21], [-5.4, 11.76, 24.87], [-3.47, 5.67, 6.94], [-1.73, 5.91, 7.59], [-1.73, 7.46, 8.06], [-1.73, 4.99, 8.98], [-1.74, 8.56, 9.75], [-3.47, 7.42, 10.45], [-3.47, 4.98, 11.49], [-3.47, 6.6, 11.9], [-1.73, 6.85, 12.44], [-3.47, 8.28, 13.19], [-1.73, 8.55, 13.72], [-3.47, 5.56, 14.12], [-1.73, 7.72, 15.18], [-3.47, 6.58, 15.85], [-1.73, 5.45, 16.53], [-3.47, 7.61, 17.59], [-3.47, 9.24, 17.99], [-3.47, 4.88, 18.52], [-1.73, 6.32, 19.27], [-3.45, 6.68, 19.69], [-3.49, 8.3, 20.12], [-3.48, 5.92, 21.22], [-5.07, 4.77, 21.58], [-1.68, 8.18, 22.38], [-1.73, 5.85, 24.01], [-1.29, 7.51, 23.87], [-2.15, 8.1, 25.27], [-1.73, 1.05, 6.94], [-8.67, 5.91, 7.59], [-8.67, 7.46, 8.06], [-8.67, 4.99, 8.98], [-0.0, 3.94, 9.75], [-1.73, 2.8, 10.45], [-1.73, 9.6, 11.49], [-1.73, 1.97, 11.9], [-8.67, 6.85, 12.44], [-1.73, 3.66, 13.19], [-8.67, 8.55, 13.72], [-1.73, 0.94, 14.12], [-8.67, 7.72, 15.18], [-1.73, 1.96, 15.85], [-8.67, 5.45, 16.53], [-1.73, 2.99, 17.59], [-1.73, 4.62, 17.99], [-1.73, 9.5, 18.52], [0.0, 1.7, 19.27], [-1.76, 2.1, 19.7], [-1.78, 3.7, 20.23], [-1.77, 1.29, 21.22], [-3.3, 9.35, 21.82], [-0.5, 3.71, 22.94], [-0.03, 0.72, 23.51], [-0.5, 2.32, 24.0], [-0.79, 2.91, 25.74], [-8.67, 10.29, 6.94], [-6.93, 10.53, 7.59], [-6.93, 12.08, 8.06], [-6.93, 9.61, 8.98], [-6.94, 3.94, 9.75], [-8.67, 12.05, 10.45], [-8.67, 9.6, 11.49], [-8.67, 11.22, 11.9], [-6.94, 11.47, 12.44], [0.0, 8.28, 13.19], [-6.94, 3.93, 13.72], [0.0, 5.56, 14.12], [-6.94, 12.34, 15.18], [-8.67, 11.2, 15.85], [-6.94, 10.07, 16.53], [-8.67, 12.23, 17.59], [-8.67, 13.86, 17.99], [-8.67, 9.5, 18.52], [-6.94, 10.94, 19.27], [-8.66, 11.23, 19.74], [-8.63, 12.86, 20.1], [-0.15, 5.85, 21.29], [-1.94, 4.87, 22.01], [-6.26, 12.55, 22.51], [-6.77, 9.67, 23.58], [-5.57, 11.06, 23.02], [-8.33, 12.0, 24.37], [-6.94, 5.67, 6.94], [-5.2, 5.91, 7.59], [-5.2, 7.46, 8.06], [-5.2, 4.99, 8.98], [-5.21, 8.56, 9.75], [-6.94, 7.42, 10.45], [-6.94, 4.98, 11.49], [-6.94, 6.6, 11.9], [-5.2, 6.85, 12.44], [-6.94, 8.28, 13.19], [-5.2, 8.55, 13.72], [-6.94, 5.56, 14.12], [-5.2, 7.72, 15.18], [-6.94, 6.58, 15.85], [-5.2, 5.45, 16.53], [-6.94, 7.61, 17.59], [-6.94, 9.24, 17.99], [-6.94, 4.88, 18.52], [-5.2, 6.32, 19.27], [-6.93, 6.58, 19.77], [-6.95, 8.2, 20.26], [-6.9, 5.74, 21.32], [-0.16, 9.44, 21.58], [-4.38, 9.11, 23.49], [-4.9, 6.54, 24.49], [-5.55, 8.23, 24.42], [-7.31, 7.35, 24.59], [-3.73, 2.96, 37.79], [-5.23, 9.88, 37.76], [-6.73, 12.21, 37.79], [-8.11, 9.88, 36.76], [-5.22, 11.53, 35.62], [-5.22, 8.44, 35.15], [-6.68, 10.8, 33.45], [-8.12, 8.49, 33.45], [-3.78, 10.8, 33.44], [-5.23, 8.46, 31.75], [-8.2, 10.03, 31.2], [-5.23, 11.6, 30.65], [-0.85, 4.68, 28.75], [-8.11, 11.63, 28.95], [-6.66, 9.37, 29.04], [-5.42, 11.78, 27.19], [-5.28, 8.77, 26.76], [-8.38, 9.79, 25.26], [-6.62, 7.59, 37.79], [-8.12, 5.26, 37.76], [-0.95, 2.96, 37.79], [-2.33, 9.88, 36.76], [-8.11, 6.9, 35.62], [-8.11, 13.06, 35.15], [-0.9, 1.56, 33.45], [-2.34, 8.49, 33.45], [-6.67, 6.18, 33.44], [-8.12, 13.08, 31.75], [-2.37, 10.01, 31.27], [-8.14, 7.05, 30.64], [-3.78, 9.39, 28.98], [-2.29, 2.44, 29.16], [-0.84, 9.36, 29.12], [-7.62, 7.04, 27.18], [-7.93, 13.47, 26.91], [-2.17, 10.05, 26.43], [-0.84, 7.59, 37.79], [-2.34, 5.26, 37.76], [-3.84, 7.58, 37.79], [-5.22, 5.26, 36.76], [-2.33, 6.9, 35.62], [-2.33, 3.82, 35.15], [-3.79, 6.18, 33.45], [-5.23, 3.87, 33.45], [-0.89, 6.18, 33.44], [-2.34, 3.84, 31.75], [-5.16, 5.46, 31.26], [-2.29, 6.96, 30.22], [-6.67, 4.75, 29.19], [-5.14, 7.04, 29.0], [-3.84, 4.65, 29.01], [-3.45, 6.38, 26.24], [-2.7, 3.73, 26.76], [-6.64, 4.79, 24.35]], "largest_force_eV_per_A": 0.057}, "notes_on_the_results": {"warnings": ["The Fermi level has reached r²SCAN's own conduction band, whose carriers hold it back, so the barriers are less sure. The edges are read just behind the relaxed atoms.", "The joined cell has rearranged, moving an atom of V in MgV₂O₆ by 1.9 Å and an atom of La in LaPt₂ by 2.4 Å, and another search could end elsewhere.", "The crystals have begun to react or mix, and the values include that. These atoms have lost at least half of their shortest bonds to their own crystal, and are bonded to the other: 2 O of MgV₂O₆ (from V to La), 1 O of MgV₂O₆ (from V to Pt) and 2 La of LaPt₂ (from Pt to O)."]}, "run_times": ["structure search with the learned potential PET-MAD and D3 (189 atoms): 794 s on 16 vCPUs (AMD EPYC).", "r²SCAN+rVV10 potentials and edges of a bulk crystal in our DFT code (9 atoms): 6 s on 16 vCPUs (AMD EPYC).", "HSE06 band edges of a bulk crystal in our DFT code (9 atoms): 11 s on 16 vCPUs (Intel Xeon).", "r²SCAN+rVV10 relaxation of a slab in our DFT code, 4 runs (54 to 189 atoms): 83 to 1,110 s each on 16 vCPUs (AMD EPYC, Intel Xeon).", "r²SCAN+rVV10 single point of a slab in our DFT code, 2 runs (189 atoms): 497 to 577 s each on 60 vCPUs (Intel Xeon).", "r²SCAN+rVV10 single point of a slab in our DFT code, 2 runs (54 to 135 atoms): 51 to 235 s each on 16 vCPUs (AMD EPYC, Intel Xeon).", "r²SCAN+rVV10 relaxation of a slab in our DFT code (54 atoms): 150 s on 16 vCPUs (AMD EPYC).", "r²SCAN+rVV10 single point of a slab in our DFT code (54 atoms): 324 s on 16 vCPUs (AMD EPYC)."]}